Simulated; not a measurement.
{"property": "wetting of a surface by a metal: the energies of its first pseudomorphic layers", "metal": "Al", "substrate": "Ir(100)", "series": ["Whole layers on Ir(100), by the metal", "Whole layers of Al, by the substrate"], "slab": "The slab was cut from the bulk crystal, and its lowest 2 atoms are held. Its cell has 9 atoms.", "method": "Plane-wave PAW DFT, with a dipole correction, a 18×18 k-mesh shifted off Γ and 0.15 eV of Gaussian smearing, from which the energies are extrapolated to none. r²SCAN+rVV10 (cutoff 570 eV) chose the structures. PBEsol (420 eV), rev-vdW-DF2 (420 eV) and RPBE (420 eV) relaxed those again wherever they give a value, with no wider search. Each of these has its own lattice constant. In the DFT code each final energy had a search for lower electronic states with collinear spins, which doesn't try every magnetic order. There is no spin–orbit, zero-point or thermal term, and no vibrations were calculated. The free atom is in each method's lowest state, which needn't be the real atom's.", "search": "Each layer has one atom in the face's smallest cell. It was relaxed from each deep hollow of the best stack so far. Each method then relaxed the best again from a shifted start with no symmetry, while the other places may be saddles. The buried layer began as the first, with its atom and the substrate's top one swapped. The face's smallest cell allows nothing with a longer period, such as a slightly denser or looser layer, a dislocation, a ripple, or an alloy or antiferromagnetic order within a layer, any of which could lie lower. The clean face is unreconstructed too, which favours wetting where the real one reconstructs.", "definitions": "A layer's energy is the best stack's with it less the best without it, for each atom, over the unstrained bulk metal. If the first is negative, a whole layer is lower than large islands on this bare surface, so the metal wets it in equilibrium. If it's positive, this pseudomorphic layer alone doesn't wet.", "known_errors": "This method missed our own mark against measurements. In r²SCAN+rVV10 the first layer's sign gave the observed growth in 29 of 35 pairs, and wrongly said 'wets' in 1 and 'does not wet' in 5, while guessing that metals alone are wetted gets 29. Most of the latter misses are cobalt's. Real growth needn't be in equilibrium, and no nitride or carbide was among those pairs. On twelve of their own faces, metals' layers, which should be zero, were within 0.04 eV of it (about 1% of their cohesive energies). The smallest cell can hold a layer that isn't stable. Growing a stack layer by layer can miss a lower one. ", "layers'_energies_over_the_bulk_metal_eV": {"layer 1": {"r²SCAN+rVV10": -1.49, "PBEsol": -1.39, "rev-vdW-DF2": -1.38, "RPBE": -1.23}, "layer 2": {"r²SCAN+rVV10": -0.22, "PBEsol": -0.2, "rev-vdW-DF2": -0.23, "RPBE": -0.21}, "layer 3": {"r²SCAN+rVV10": -0.01, "PBEsol": -0.01, "rev-vdW-DF2": -0.01, "RPBE": -0.01}}, "agreement_on_the_sign": {"layer 1": "all 4 methods agree", "layer 2": "all 4 methods agree", "layer 3": "too close to tell, as a value is within 0.04 eV of zero"}, "first_layer's_change_of_the_surface_energy_J_per_m2": {"r²SCAN+rVV10": -3.25, "PBEsol": -3.04, "rev-vdW-DF2": -2.97, "RPBE": -2.61}, "first_layer's_binding_against_free_atoms_eV": {"r²SCAN+rVV10": 5.23, "PBEsol": 5.2, "rev-vdW-DF2": 4.73, "RPBE": 4.39}, "first_layer_buried_under_the_substrate's_top_layer_over_lying_on_it_eV": {"r²SCAN+rVV10": -0.13, "PBEsol": -0.08, "rev-vdW-DF2": -0.13, "RPBE": -0.27}, "free_atom's_unpaired_electrons": {"r²SCAN+rVV10": 1.0, "PBEsol": 1.0, "rev-vdW-DF2": 1.0, "RPBE": 1.0}, "bulk_metal_cohesive_energy_eV": {"r²SCAN+rVV10": 3.74, "PBEsol": 3.81, "rev-vdW-DF2": 3.35, "RPBE": 3.16}, "in_r²SCAN+rVV10": {"surface_cell_ang": [[2.711, 0.0], [0.0, 2.711]], "bulk_metal": "fcc, with a = 3.990 Å", "principal_strains_of_the_layers_percent": {"against its own fcc (100)": [-3.9, -3.9]}, "clean_slab": {"work_function_eV": 5.73}, "with 1 layer": {"neighbours_beneath_from_the_first_layer_up": ["4 Ir at 2.59 Å, and straight above Ir at a depth of 3.70 Å"], "bader_charges_from_the_first_layer_up_e": [1.48], "Hirshfeld_moments_from_the_first_layer_up_muB": [0.0], "work_function_eV": 4.94, "atoms_ang": ["Ir 0.000 0.000 2.000", "Ir 1.356 1.356 3.917", "Ir 0.000 0.000 5.829", "Ir 1.356 1.356 7.758", "Ir 0.000 0.000 9.666", "Ir 1.356 1.356 11.583", "Ir 0.000 0.000 13.512", "Ir 1.356 1.356 15.400", "Ir 0.000 0.000 17.351", "Al 1.356 1.356 19.098"]}, "with 2 layers": {"neighbours_beneath_from_the_first_layer_up": ["4 Ir at 2.59 Å, and straight above Ir at a depth of 3.69 Å", "4 Al at 2.87 Å, and straight above Ir at a depth of 3.88 Å"], "bader_charges_from_the_first_layer_up_e": [1.48, -0.08], "Hirshfeld_moments_from_the_first_layer_up_muB": [0.0, 0.0], "work_function_eV": 4.62, "atoms_ang": ["Ir 0.000 0.000 2.000", "Ir 1.356 1.356 3.917", "Ir 0.000 0.000 5.831", "Ir 1.355 1.355 7.761", "Ir -0.001 -0.001 9.670", "Ir 1.354 1.354 11.587", "Ir -0.001 -0.001 13.515", "Ir 1.354 1.354 15.410", "Ir -0.001 -0.001 17.355", "Al 1.354 1.354 19.097", "Al 2.709 2.709 21.238"]}, "with 3 layers": {"neighbours_beneath_from_the_first_layer_up": ["4 Ir at 2.58 Å, and straight above Ir at a depth of 3.68 Å", "4 Al at 2.89 Å, and straight above Ir at a depth of 3.89 Å", "4 Al at 2.87 Å, and straight above Al at a depth of 4.29 Å"], "bader_charges_from_the_first_layer_up_e": [1.52, -0.11, 0.01], "Hirshfeld_moments_from_the_first_layer_up_muB": [0.0, 0.0, 0.0], "work_function_eV": 4.35, "atoms_ang": ["Ir 0.000 0.000 2.000", "Ir 1.356 1.356 3.917", "Ir 0.000 0.000 5.831", "Ir 1.355 1.355 7.761", "Ir -0.001 -0.001 9.671", "Ir 1.354 1.354 11.589", "Ir -0.002 -0.002 13.518", "Ir 1.354 1.354 15.412", "Ir -0.002 -0.002 17.362", "Al 1.353 1.353 19.092", "Al 2.709 2.709 21.250", "Al 4.064 4.064 23.380"]}, "with the buried layer": {"top_atoms_ang": ["Ir 0.000 0.000 13.499", "Ir 1.356 1.356 15.409", "Al 0.000 0.000 17.274", "Ir 1.356 1.356 18.956"]}}, "run_times": ["r²SCAN+rVV10 relaxation of a bulk metal in the DFT code, 2 runs (1 atoms): 8 to 12 s each on 8 vCPUs (AMD EPYC).", "r²SCAN+rVV10 relaxation of a clean slab (9 atoms): 123 s on 16 vCPUs (AMD EPYC).", "r²SCAN+rVV10 relaxation of whole layers, with the search for lower states, in the DFT code, 4 runs (10 to 12 atoms): 112 to 210 s each on 8 vCPUs (AMD EPYC).", "r²SCAN+rVV10 relaxation of whole layers from a shifted start, with no symmetry, in the DFT code, 8 runs (10 to 12 atoms): 82 to 111 s each on 8 vCPUs (AMD EPYC).", "PBEsol relaxation of a bulk metal in the DFT code, 2 runs (1 atoms): 5 to 8 s each on 8 vCPUs (AMD EPYC).", "PBEsol relaxation of a clean slab (9 atoms): 9 s on 16 vCPUs (AMD EPYC).", "PBEsol relaxation of whole layers, with the search for lower states, in the DFT code, 4 runs (10 to 12 atoms): 60 to 86 s each on 8 vCPUs (AMD EPYC).", "PBEsol relaxation of whole layers from a shifted start, with no symmetry, in the DFT code, 4 runs (10 to 12 atoms): 38 to 54 s each on 8 vCPUs (AMD EPYC).", "rev-vdW-DF2 relaxation of a bulk metal in the DFT code, 2 runs (1 atoms): 6 to 7 s each on 8 vCPUs (AMD EPYC).", "rev-vdW-DF2 relaxation of a clean slab (9 atoms): 11 s on 16 vCPUs (AMD EPYC).", "rev-vdW-DF2 relaxation of whole layers, with the search for lower states, in the DFT code, 4 runs (10 to 12 atoms): 45 to 97 s each on 8 vCPUs (AMD EPYC).", "rev-vdW-DF2 relaxation of whole layers from a shifted start, with no symmetry, in the DFT code, 4 runs (10 to 12 atoms): 41 to 62 s each on 8 vCPUs (AMD EPYC).", "RPBE relaxation of a bulk metal in the DFT code, 2 runs (1 atoms): 6 to 9 s each on 8 vCPUs (AMD EPYC).", "RPBE relaxation of a clean slab (9 atoms): 9 s on 16 vCPUs (AMD EPYC).", "RPBE relaxation of whole layers, with the search for lower states, in the DFT code, 4 runs (10 to 12 atoms): 58 to 88 s each on 8 vCPUs (AMD EPYC).", "RPBE relaxation of whole layers from a shifted start, with no symmetry, in the DFT code, 4 runs (10 to 12 atoms): 35 to 55 s each on 8 vCPUs (AMD EPYC).", "r²SCAN+rVV10 single point of a clean slab, with the search for lower states, in the DFT code (9 atoms): 98 s on 16 vCPUs (AMD EPYC).", "r²SCAN+rVV10 states of a free atom in the DFT code (1 atoms): 332 s on 8 vCPUs (AMD EPYC).", "PBEsol single point of a clean slab, with the search for lower states, in the DFT code (9 atoms): 37 s on 16 vCPUs (AMD EPYC).", "PBEsol states of a free atom in the DFT code (1 atoms): 65 s on 8 vCPUs (AMD EPYC).", "rev-vdW-DF2 single point of a clean slab, with the search for lower states, in the DFT code (9 atoms): 44 s on 16 vCPUs (AMD EPYC).", "rev-vdW-DF2 states of a free atom in the DFT code (1 atoms): 147 s on 8 vCPUs (AMD EPYC).", "RPBE single point of a clean slab, with the search for lower states, in the DFT code (9 atoms): 42 s on 16 vCPUs (AMD EPYC).", "RPBE states of a free atom in the DFT code (1 atoms): 41 s on 8 vCPUs (AMD EPYC)."]}